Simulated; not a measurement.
{"property": "how strain changes a point defect's energies", "host": "wurtzite AlN", "formula": "AlN", "defect": "Hf on a site of Al paired with Y on a site of Al", "symbol": "Hf_Al–Y_Al", "method": "Plane-wave PAW DFT, in a supercell of 300 sites with one k-point at Γ, Gaussian smearing of 0.01 eV and no symmetry, at 0 K and without vibrations, dispersion or spin–orbit coupling. Each charge starts from its own lowest site, structure and spin, which a search of many sites, rebonded shapes and random moves had found in r²SCAN and HSE06, without strain and with an older build. HSE06 relaxed the atoms to 0.005 eV/Å without strain, and to 0.01 at each strain of the series. DD-r²SCAN and r²SCAN each moved the atoms again, without strain. Each method has its own lattice and elastic constants, and its cutoff's middle is 510 eV in HSE06, 570 eV in DD-r²SCAN and 570 eV in r²SCAN. DD-r²SCAN is a dielectric-dependent global hybrid on r²SCAN, whose 23.6% of exact exchange is the inverse of r²SCAN's optical permittivity. G₀W₀ gives only the slope of the host's gap, on r²SCAN's orbitals and lattice and among 6×6×2 k-points, and warned that its gap or screening isn't converged. Each relaxed cell was searched for lower electronic states, with an open shell's net spin held. A strained one starts from the unstrained structure and magnetic order, so another form may come lower under strain. Dipoles come from the stress less the perfect supercell's, averaged over the defect's own symmetry. Charged formation energies have Kumagai and Oba's correction, with r²SCAN's static permittivity and its slope in the strain. Their dipoles take the band edge's own slope, in place of the program's estimated offset.", "known_error": "Against measurements, and as a share of their mean size, HSE06 missed the volumes of 12 dopants in Si, Ge, GaAs and diamond by 20% on average, the pressure shifts of 16 levels in Si, Ge, GaAs and InP by 19%, and the traceless dipoles of 6 defects in Si and diamond by 26%, with every clear sign right. Most of those levels' shifts are largely the band's own. No other host was checked, and so no oxide or nitride.", "definitions": "Strain and stress are positive in tension. The conventional cell's a lies along x and its b in the plane of x and y, and tensors are listed as xx, yy, zz, yz, xz and xy. The elastic dipole is minus the formation energy's slope in the strain, with the atoms' chemical potentials fixed. The relaxation volume is that energy's slope in the pressure, where 1 Å³ is 6.24 meV/GPa. It's the crystal's change of volume at a fixed number of sites. An atom's listed neighbours are only its nearest, and may leave out bonds that are over about a tenth longer. A charged defect's values depend on where its electrons go, and have the Fermi level tied to the valence band's top unless they name the conduction band. Where a strain splits either edge, dipoles and slopes take its mean, while the series takes the highest valence state and the lowest conduction one. Under biaxial strain the crystal is a film on the named plane with a free face, and under uniaxial stress a bar along the named direction with free sides, both by linear elasticity. Slopes are for the printed orientation under each equivalent plane or direction. The series takes at each sign the one that lowers the energy most, as if the defect could turn. Each charge is oriented and turned by itself, so the difference of two charges' printed slopes needn't be a level's. The values hold only for the printed form and its copies under the host's symmetry. Any form on an unlike site or along an unlike bond (basal instead of along c, or the reverse) wasn't strained, though it can lie close in energy and have slopes of the other sign.", "notes": [], "host_crystal": {"space_group": "P6_3mc", "a_b_c_Å": {"HSE06": [3.105, 3.105, 4.968], "DD-r²SCAN": [3.094, 3.094, 4.951], "r²SCAN": [3.107, 3.107, 4.979]}, "volume_per_atom_Å3": {"HSE06": 10.37, "DD-r²SCAN": 10.26, "r²SCAN": 10.41}, "bulk_modulus_GPa": {"HSE06": 212, "DD-r²SCAN": 220, "r²SCAN": 210}, "elastic_constants_in_HSE06_GPa": {"C11": 406, "C12": 140, "C13": 110, "C33": 381, "C44": 123, "C66": 133}, "band_gap_eV": {"HSE06": 5.62, "DD-r²SCAN": 6.79, "r²SCAN": 4.91}, "gap_under_pressure_meV_per_GPa": {"HSE06": 43.7, "DD-r²SCAN": 43.8, "r²SCAN": 42.1, "G₀W₀": 47.5}, "dipole_to_add_per_unit_charge_for_the_conduction_band_in_HSE06_eV": [12.2, 12.2, 4.4, 0.0, 0.0, 0.0]}, "states": [{"charge": 1, "net_spin_μB": 0, "structure_in_HSE06": {"point_group_within_0.1_Å": "m", "in_words": "One Y has 4 N at 2.15 to 2.19 Å, and lies on a site of Al, which in the perfect crystal has 4 neighbours at a mean 1.89 Å. One Hf has 4 N at 2.02 to 2.05 Å, and lies 0.19 Å from a site of Al, which in the perfect crystal has 4 neighbours at a mean 1.89 Å.", "nearest_atoms_Å": ["Hf 0.82 0.47 -1.33", "Y -0.82 -0.47 1.33", "N 0.99 0.57 0.68", "N 2.49 -0.55 -1.80", "N 0.77 2.43 -1.80", "N -0.92 -0.53 -1.69", "N -2.58 0.57 0.67", "N -0.79 -2.52 0.67", "N -0.79 -0.46 3.50"]}, "Bader_charges_and_volumes_in_HSE06": "Y +1.99 e and 12.7 Å³; Hf +2.37 e and 11.1 Å³; the perfect host's Al +2.48 e and 3.7 Å³; the perfect host's N -2.48 e and 17.0 Å³", "elastic_dipole_eV": {"HSE06": [27.7, 27.8, 25.0, -0.1, -0.2, -0.1], "DD-r²SCAN": [29.0, 29.1, 25.9, -0.1, -0.1, -0.1], "r²SCAN": [27.5, 27.6, 25.3, -0.1, -0.1, -0.1]}, "relaxation_volume_Å3": {"HSE06": 20.2, "DD-r²SCAN": 20.3, "r²SCAN": 20.4}, "relaxation_volume_with_the_Fermi_level_at_the_conduction_band_Å3": {"HSE06": 27.2, "DD-r²SCAN": 27.3, "r²SCAN": 27.2}, "slopes_of_the_formation_energy": {"meV_per_%_of_biaxial_strain": {"(0 0 1)": {"HSE06": -411, "DD-r²SCAN": -435, "r²SCAN": -412}}, "meV_per_%_of_strain_under_uniaxial_stress": {"[1 0 0], [1 1 0]": {"HSE06": -145, "DD-r²SCAN": -154, "r²SCAN": -147}, "[0 1 0]": {"HSE06": -147, "DD-r²SCAN": -157, "r²SCAN": -148}}}}, {"charge": 0, "net_spin_μB": 1, "structure_in_HSE06": {"point_group_within_0.04_Å": "1", "in_words": "One Hf has 4 N at 2.02 to 2.10 Å, and lies on a site of Al, which in the perfect crystal has 4 neighbours at a mean 1.89 Å. One Y has 4 N at 2.16 to 2.21 Å, 1 Hf at 3.10 Å and 3 Al at 3.10 to 3.12 Å, and lies on a site of Al, which in the perfect crystal has 4 neighbours at a mean 1.89 Å. The host's other largest moves are N by 0.34 Å, N by 0.33 Å and N by 0.30 Å. The largest moments, in μB, are 0.32 on Hf and 0.22 on Y.", "nearest_atoms_Å": ["Hf -0.76 -1.35 0.02", "Y 0.76 1.35 -0.02", "N -1.12 0.48 -0.74", "N 0.87 -2.36 -0.66", "N -0.85 -1.35 2.08", "N -2.52 -2.30 -0.60", "N 2.55 0.35 -0.69", "N 0.71 3.45 -0.66", "N 0.73 1.39 2.20", "Al 2.32 -1.34 0.03", "Al 2.35 0.44 -2.52", "Al 0.72 3.24 -2.50"]}, "Bader_charges_and_volumes_in_HSE06": "Hf +2.05 e and 12.8 Å³; Y +1.87 e and 12.9 Å³", "elastic_dipole_eV": {"HSE06": [31.7, 31.5, 25.7, -0.5, 0.2, -1.1], "DD-r²SCAN": [33.0, 32.9, 26.9, -0.5, 0.1, -1.2], "r²SCAN": [31.2, 31.2, 25.9, -0.5, 0.2, -1.0]}, "relaxation_volume_Å3": {"HSE06": 22.2, "DD-r²SCAN": 22.3, "r²SCAN": 22.3}, "slopes_of_the_formation_energy": {"meV_per_%_of_biaxial_strain": {"(0 0 1)": {"HSE06": -484, "DD-r²SCAN": -508, "r²SCAN": -482}}, "meV_per_%_of_strain_under_uniaxial_stress": {"[1 0 0]": {"HSE06": -173, "DD-r²SCAN": -181, "r²SCAN": -172}, "[1 1 0]": {"HSE06": -159, "DD-r²SCAN": -167, "r²SCAN": -160}, "[0 1 0]": {"HSE06": -184, "DD-r²SCAN": -194, "r²SCAN": -183}}}}, {"charge": -1, "net_spin_μB": 2, "structure_in_HSE06": {"point_group_within_0.04_Å": "m", "in_words": "One Y has 4 N at 2.19 to 2.30 Å, 1 Hf at 2.92 Å and 2 Al at 2.98 Å, and lies 0.26 Å from a site of Al, which in the perfect crystal has 4 neighbours at a mean 1.89 Å. One Hf has 4 N at 2.08 to 2.13 Å and 1 Y at 2.92 Å, and lies on a site of Al, which in the perfect crystal has 4 neighbours at a mean 1.89 Å. The host's other largest moves are N by 0.47 Å, N by 0.33 Å, N by 0.33 Å and N by 0.30 Å. The largest moments, in μB, are 0.66 on Hf and 0.39 on Y.", "nearest_atoms_Å": ["Hf 0.73 0.42 -1.19", "Y -0.73 -0.42 1.19", "N 0.76 2.44 -1.70", "N 2.49 -0.57 -1.70", "N 1.16 0.67 0.88", "N -1.04 -0.60 -1.74", "N -2.63 0.58 0.77", "N -0.81 -2.57 0.77", "N -0.78 -0.45 3.49", "Al -2.43 0.48 -1.09", "Al -0.80 -2.35 -1.09"]}, "Bader_charges_and_volumes_in_HSE06": "Y +1.77 e and 13.3 Å³; Hf +1.77 e and 13.9 Å³", "elastic_dipole_eV": {"HSE06": [38.5, 38.9, 15.6, 1.7, 3.0, -0.4], "DD-r²SCAN": [40.1, 40.5, 17.1, 1.8, 3.1, -0.3], "r²SCAN": [38.0, 38.4, 16.0, 1.7, 2.9, -0.3]}, "relaxation_volume_Å3": {"HSE06": 22.7, "DD-r²SCAN": 22.9, "r²SCAN": 22.8}, "relaxation_volume_with_the_Fermi_level_at_the_conduction_band_Å3": {"HSE06": 15.7, "DD-r²SCAN": 15.9, "r²SCAN": 16.1}, "slopes_of_the_formation_energy": {"meV_per_%_of_biaxial_strain": {"(0 0 1)": {"HSE06": -683, "DD-r²SCAN": -710, "r²SCAN": -676}}, "meV_per_%_of_strain_under_uniaxial_stress": {"[1 0 0], [1 1 0]": {"HSE06": -240, "DD-r²SCAN": -250, "r²SCAN": -239}, "[0 1 0]": {"HSE06": -248, "DD-r²SCAN": -258, "r²SCAN": -246}}}}], "levels": [{"transition": "(+1/0)", "notes": ["These charges' lowest forms are different centres, on unlike sites, along unlike axes or with their parts exchanged. So this level and its shifts hold only if the defect can move from one to the other."], "above_the_valence_band_eV": {"HSE06": 4.53, "DD-r²SCAN": 5.05, "r²SCAN": 3.94}, "growth_of_its_distance_from_the_valence_band_meV_per_GPa": {"HSE06": 13, "DD-r²SCAN": 13, "r²SCAN": 12}, "growth_of_its_distance_from_the_conduction_band_meV_per_GPa": {"HSE06": 31, "DD-r²SCAN": 31, "r²SCAN": 30}}, {"transition": "(0/-1)", "notes": ["These charges' lowest forms are different centres, on unlike sites, along unlike axes or with their parts exchanged. So this level and its shifts hold only if the defect can move from one to the other."], "above_the_valence_band_eV": {"HSE06": 5.13, "DD-r²SCAN": 5.7, "r²SCAN": 4.55}, "growth_of_its_distance_from_the_valence_band_meV_per_GPa": {"HSE06": 3, "DD-r²SCAN": 4, "r²SCAN": 3}, "growth_of_its_distance_from_the_conduction_band_meV_per_GPa": {"HSE06": 41, "DD-r²SCAN": 40, "r²SCAN": 39}}], "agreement_of_the_methods": "Each of the defect's volumes and slopes has 3 methods. Of the 18 that aren't close to zero, they agree on every sign, and their range is a median 5% of the largest size. They agree on the order of the charges' volumes.", "series_in_HSE06": {"hydrostatic_pressure": {"volume_change_%": [-1.5, 0.0, 1.5], "pressure_GPa": [3.27, 0.0, -3.08], "band_gap_eV": [5.761, 5.623, 5.485], "charge_+1": {"change_in_formation_energy_meV": [406, 0, -394], "the_same_at_the_conduction_band_meV": [545, 0, -531], "mean_distance_from_Y_to_its_4_nearest_N_Å": [2.156, 2.164, 2.173], "mean_distance_from_Hf_to_its_4_nearest_N_Å": [2.017, 2.023, 2.029]}, "charge_0": {"change_in_formation_energy_meV": [447, 0, -434], "mean_distance_from_Hf_to_its_4_nearest_N_Å": [2.046, 2.053, 2.06], "mean_distance_from_Y_to_its_4_nearest_N_Å": [2.181, 2.19, 2.199]}, "charge_-1": {"change_in_formation_energy_meV": [454, 0, -445], "mean_distance_from_Y_to_its_4_nearest_N_Å": [2.214, 2.222, 2.231], "mean_distance_from_Hf_to_its_4_nearest_N_Å": [2.097, 2.104, 2.112]}, "(+1/0)_between_different_centres_above_the_valence_band_eV": [4.573, 4.533, 4.492], "(0/-1)_between_different_centres_above_the_valence_band_eV": [5.137, 5.13, 5.12]}, "biaxial_strain_on_(0 0 1)": {"strain_%": [-2.0, -1.0, 0.0, 1.0, 2.0], "stress_GPa": [-10.51, -5.05, 0.0, 4.65, 8.92], "volume_change_per_unit_strain": 1.42, "band_gap_eV": [6.014, 5.84, 5.623, 5.405, 5.189], "rise_of_the_valence_top_beyond_its_mean_slope_meV": [28, -2, 0, -4, -15], "charge_+1": {"change_in_formation_energy_meV": [825, 403, 0, -416, -839], "the_same_at_the_conduction_band_meV": [1217, 620, 0, -634, -1273], "mean_distance_from_Y_to_its_4_nearest_N_Å": [2.144, 2.154, 2.164, 2.175, 2.186], "mean_distance_from_Hf_to_its_4_nearest_N_Å": [2.004, 2.013, 2.023, 2.033, 2.044]}, "charge_0": {"change_in_formation_energy_meV": [929, 475, 0, -491, -995], "mean_distance_from_Hf_to_its_4_nearest_N_Å": [2.04, 2.046, 2.053, 2.061, 2.069], "mean_distance_from_Y_to_its_4_nearest_N_Å": [2.172, 2.18, 2.19, 2.2, 2.211]}, "charge_-1": {"change_in_formation_energy_meV": [1312, 680, 0, -681, -1351], "mean_distance_from_Y_to_its_4_nearest_N_Å": [2.19, 2.206, 2.222, 2.238, 2.252], "mean_distance_from_Hf_to_its_4_nearest_N_Å": [2.08, 2.092, 2.104, 2.117, 2.13]}, "(+1/0)_between_different_centres_above_the_valence_band_eV": [4.636, 4.605, 4.533, 4.457, 4.377], "(0/-1)_between_different_centres_above_the_valence_band_eV": [5.513, 5.336, 5.13, 4.941, 4.774]}, "uniaxial_stress_along_[1 0 0]_unless_another_is_named": {"strain_%": [-1.0, 0.0, 1.0], "stress_GPa": [-3.53, 0.0, 3.35], "volume_change_per_unit_strain": 0.51, "band_gap_eV": [5.698, 5.623, 5.544], "charge_+1": {"direction": ["[1 0 0]", null, "[0 1 0]"], "change_in_formation_energy_meV": [139, 0, -153], "the_same_at_the_conduction_band_meV": [215, 0, -231], "mean_distance_from_Y_to_its_4_nearest_N_Å": [2.161, 2.164, 2.168], "mean_distance_from_Hf_to_its_4_nearest_N_Å": [2.02, 2.023, 2.027]}, "charge_0": {"direction": ["[1 1 0]", null, "[0 1 0]"], "change_in_formation_energy_meV": [154, 0, -188], "mean_distance_from_Hf_to_its_4_nearest_N_Å": [2.052, 2.053, 2.056], "mean_distance_from_Y_to_its_4_nearest_N_Å": [2.187, 2.19, 2.194]}, "charge_-1": {"direction": ["[1 0 0]", null, "[0 1 0]"], "change_in_formation_energy_meV": [236, 0, -253], "mean_distance_from_Y_to_its_4_nearest_N_Å": [2.217, 2.222, 2.228], "mean_distance_from_Hf_to_its_4_nearest_N_Å": [2.1, 2.104, 2.109]}, "(+1/0)_between_different_centres_above_the_valence_band_eV": [4.548, 4.533, 4.497], "(0/-1)_between_different_centres_above_the_valence_band_eV": [5.211, 5.13, 5.066]}}, "run_times": ["HSE06 relaxation and search for lower states of the perfect supercell, in the DFT code (300 atoms): 30 s on one H100.", "HSE06 relaxation and search for lower states, in the DFT code, 3 runs (300 atoms): 36 to 46 s each on one H100.", "HSE06 relaxations and searches for lower states under strain of the perfect supercell, in the DFT code, 5 runs (300 atoms): 50 to 97 s each on one H200.", "HSE06 relaxations and searches for lower states under strain, in the DFT code, 3 runs (300 atoms): 212 to 268 s each on one H100.", "DD-r²SCAN relaxation and search for lower states of the perfect supercell, in the DFT code (300 atoms): 43 s on one H200.", "DD-r²SCAN relaxation and search for lower states, in the DFT code, 3 runs (300 atoms): 53 to 67 s each on one H100.", "r²SCAN relaxation and search for lower states of the perfect supercell, in the DFT code (300 atoms): 66 s on 16 vCPUs (AMD EPYC).", "r²SCAN relaxation and search for lower states, in the DFT code, 3 runs (300 atoms): 206 to 308 s each on 16 vCPUs (AMD EPYC 9755, Intel Xeon 6975P-C)."]}